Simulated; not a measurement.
{"series": "Ordered monolayers: R–OH → RO* + H*; bare wurtzite ZnO(10-10); 2.98 molecules per nm²", "what_changes": "the tail", "about": "These values are gathered from the members' own records, and the series may have further members that aren't given here. A pair of members is compared in the methods that have both. The methods disagree on it if two put it in opposite orders, each by more than any stated margin, and it's otherwise too close to tell if one is within that margin. Signs are counted likewise. A percentage is null where the mean size is within the margin. Agreement between methods doesn't show that they're right.", "quantities": [{"quantity": "the energy of the equation, per molecule, in eV", "methods_and_checks": ["Plane-wave PAW DFT in VASP 6.6.1, at 0 K with no vibrations. rev-vdW-DF2 relaxed the structures, and r²SCAN+rVV10, optB88-vdW and BEEF-vdW are single points on those. These calculations missed our marks against measured monolayers, as their changes of work function are off by 69 to 87%, mostly too negative, and their energies are unchecked. A second, harder search of 55 random layers found a packing over 0.1 eV lower for 3 of them, by up to 0.3 eV (16%). It moved their changes of work function, which depend strongly on the packing, by about 0.14 eV (12%) on average, and by up to 1.6 eV."], "members": [{"member": "R = butyl", "rev-vdW-DF2": -1.7, "r²SCAN+rVV10": -1.86, "optB88-vdW": -1.9, "BEEF-vdW": -1.35}, {"member": "R = phenyl", "rev-vdW-DF2": -2.12, "r²SCAN+rVV10": -2.38, "optB88-vdW": -2.34, "BEEF-vdW": -1.74}, {"member": "R = octyl", "rev-vdW-DF2": -1.96, "r²SCAN+rVV10": -2.1, "optB88-vdW": -2.28, "BEEF-vdW": -1.58}, {"member": "R = 1H,1H,2H,2H-perfluorodecyl", "note": "Protons moved as it relaxed. In each cell the molecules have given none to the face, where by the equation they give 1. The values are of the relaxed structure.", "rev-vdW-DF2": -1.98, "r²SCAN+rVV10": -2.23, "optB88-vdW": -2.52, "BEEF-vdW": -1.96}, {"member": "R = dodecyl", "rev-vdW-DF2": -2.29, "r²SCAN+rVV10": -2.45, "optB88-vdW": -2.74, "BEEF-vdW": -1.8}, {"member": "R = octadecyl", "rev-vdW-DF2": -2.79, "r²SCAN+rVV10": -2.94, "optB88-vdW": -3.46, "BEEF-vdW": -2.2}], "agreement": {"margin": 0.1, "all methods": {"on_each_member's_sign": {"agree": 6, "disagree": 0}, "on_each_pair's_order": {"agree": 10, "disagree": 2, "too_close_to_tell": 3}}, "r²SCAN+rVV10 against rev-vdW-DF2": {"on_each_member's_sign": {"agree": 6, "disagree": 0}, "on_each_pair's_order": {"agree": 13, "disagree": 0, "too_close_to_tell": 2}, "mean_difference": -0.187, "mean_absolute_difference_as_percent_of_the_mean_size": 8.7, "mean_absolute_difference_in_changes_between_members_as_percent_of_their_mean_size": 13.7}, "optB88-vdW against rev-vdW-DF2": {"on_each_member's_sign": {"agree": 6, "disagree": 0}, "on_each_pair's_order": {"agree": 12, "disagree": 1, "too_close_to_tell": 2}, "mean_difference": -0.4, "mean_absolute_difference_as_percent_of_the_mean_size": 18.7, "mean_absolute_difference_in_changes_between_members_as_percent_of_their_mean_size": 52.3}, "BEEF-vdW against rev-vdW-DF2": {"on_each_member's_sign": {"agree": 6, "disagree": 0}, "on_each_pair's_order": {"agree": 11, "disagree": 2, "too_close_to_tell": 2}, "mean_difference": 0.368, "mean_absolute_difference_as_percent_of_the_mean_size": 17.2, "mean_absolute_difference_in_changes_between_members_as_percent_of_their_mean_size": 49.7}}}, {"quantity": "the change of work function, in eV", "methods_and_checks": ["Plane-wave PAW DFT in VASP 6.6.1, at 0 K with no vibrations. rev-vdW-DF2 relaxed the structures, and r²SCAN+rVV10, optB88-vdW and BEEF-vdW are single points on those. These calculations missed our marks against measured monolayers, as their changes of work function are off by 69 to 87%, mostly too negative, and their energies are unchecked. A second, harder search of 55 random layers found a packing over 0.1 eV lower for 3 of them, by up to 0.3 eV (16%). It moved their changes of work function, which depend strongly on the packing, by about 0.14 eV (12%) on average, and by up to 1.6 eV."], "members": [{"member": "R = butyl", "rev-vdW-DF2": -0.8, "r²SCAN+rVV10": -0.76, "optB88-vdW": -0.8, "BEEF-vdW": -0.69}, {"member": "R = phenyl", "rev-vdW-DF2": -0.64, "r²SCAN+rVV10": -0.58, "optB88-vdW": -0.64, "BEEF-vdW": -0.56}, {"member": "R = octyl", "rev-vdW-DF2": -0.75, "r²SCAN+rVV10": -0.7, "optB88-vdW": -0.74, "BEEF-vdW": -0.64}, {"member": "R = 1H,1H,2H,2H-perfluorodecyl", "note": "Protons moved as it relaxed. In each cell the molecules have given none to the face, where by the equation they give 1. The values are of the relaxed structure.", "rev-vdW-DF2": 0.11, "r²SCAN+rVV10": 0.14, "optB88-vdW": 0.11, "BEEF-vdW": 0.15}, {"member": "R = dodecyl", "rev-vdW-DF2": -0.77, "r²SCAN+rVV10": -0.72, "optB88-vdW": -0.76, "BEEF-vdW": -0.67}, {"member": "R = octadecyl", "rev-vdW-DF2": -0.77, "r²SCAN+rVV10": -0.72, "optB88-vdW": -0.77, "BEEF-vdW": -0.67}], "agreement": {"margin": 0.3, "all methods": {"on_each_member's_sign": {"agree": 5, "disagree": 0, "too_close_to_tell": 1}, "on_each_pair's_order": {"agree": 5, "disagree": 0, "too_close_to_tell": 10}}, "r²SCAN+rVV10 against rev-vdW-DF2": {"on_each_member's_sign": {"agree": 5, "disagree": 0, "too_close_to_tell": 1}, "on_each_pair's_order": {"agree": 5, "disagree": 0, "too_close_to_tell": 10}, "mean_difference": 0.0467, "mean_absolute_difference_as_percent_of_the_mean_size": 7.3, "mean_absolute_difference_in_changes_between_members_as_percent_of_their_mean_size": 3.6}, "optB88-vdW against rev-vdW-DF2": {"on_each_member's_sign": {"agree": 5, "disagree": 0, "too_close_to_tell": 1}, "on_each_pair's_order": {"agree": 5, "disagree": 0, "too_close_to_tell": 10}, "mean_difference": 0.00333, "mean_absolute_difference_as_percent_of_the_mean_size": 0.5, "mean_absolute_difference_in_changes_between_members_as_percent_of_their_mean_size": 1.6}, "BEEF-vdW against rev-vdW-DF2": {"on_each_member's_sign": {"agree": 5, "disagree": 0, "too_close_to_tell": 1}, "on_each_pair's_order": {"agree": 5, "disagree": 0, "too_close_to_tell": 10}, "mean_difference": 0.09, "mean_absolute_difference_as_percent_of_the_mean_size": 14.1, "mean_absolute_difference_in_changes_between_members_as_percent_of_their_mean_size": 8.9}}}]}